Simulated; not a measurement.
{"material": "P2/c Lu₂WO₆(101) on Pnma TcP₃(100)", "family": "junctions of semiconductors and insulators", "design": {"substrate": "TcP3", "film": "Lu2WO6", "fit": 1}, "method": "One abrupt interface between two stoichiometric slabs in vacuum, at 0 K, with the film strained to the substrate. Indices are on the axes of each space group's standard setting. Each crystal was relaxed beforehand in r²SCAN+rVV10 in VASP. The learned potential PET-MAD ranked its faces and endings, and with D3 chose the arrangement, and but for magnetic metals and some other magnets set the film's thinning and inner displacements and each slab's far face, which DFT holds as they are. r²SCAN+rVV10 in our DFT code (PAW, 480 eV, dipole correction) relaxed up to 6 Å on each side of the interface, and the same atoms of each slab alone, for up to three pairs of endings. The values are those of the pair with the highest work of separation less the cost of its two cuts, which is the potential's less what the bare slabs gain in DFT. Band edges are those of the unstrained bulk crystals in HSE06, plus any spin–orbit shift from r²SCAN in VASP, lined up by the atoms' potentials in each slab's middle, and followed to the interface along any field there.", "check_against_measurements": {"summary": "The valence offsets were compared with published measurements on 103 pairs, whatever face was measured, and the conduction offsets on 40, many of them derived from measured gaps. They were 0.91 and 0.93 eV off (root mean square). Half of the valence offsets were within 0.38 eV, but 19 missed by over 1 eV, and the worst by 3.9 eV. Sorted afterwards, those with a face that is said to be made neutral by a partly filled plane, or with a warning of a field, did no better than predicting no change, and those with a gap of over 6 eV were about 1.2 eV off. The work and the dipole are unchecked. About a fifth of the library was added after this comparison: most of its magnets, ordered alloys and semimetals, every crystal of over 24 atoms, and those with Pr, Nd or a noble gas.", "properties": {"valence offset": {"bar": "missed, with a mean error in a change of 0.92 eV, against a bar of 0.35 and 1.76 for predicting no change", "least_change_taken_as_resolved": "0.95 eV"}, "conduction offset": {"bar": "missed, with a mean error in a change of 0.70 eV, against a bar of 0.35 and 1.42 for predicting no change", "least_change_taken_as_resolved": "0.95 eV"}}}, "known_limit": "Where our DFT code holds a lanthanide's 4f shell in the core, it uses pslibrary's PAW files with an added f projector. That projector was set by agreement with VASP, so a repeat in VASP isn't wholly independent.", "warnings": ["The 4f electrons of Lu are held in the core, as for a trivalent atom, by pslibrary's PAW files with an added f projector that was set by agreement with VASP.", "Only those faces of Lu₂WO₆ that have small cells were tried, so it may have one of lower energy.", "Nothing tests how far the two crystals would react in time, or whether this interface could be grown. Other faces, endings or oxygen contents can give very different values."], "caution": "Some of these results are doubtful; see the notes after them.", "substrate": {"formula": "TcP3", "space_group": "Pnma", "lattice_lengths_A": [15.343, 3.106, 5.129], "face": "(100)", "cells_in_the_ending": 1, "outer_planes_before_relaxing": "P, Tc at 0.9 Å, P at 1.4 Å, P at 3.0 Å", "on_the_relaxed_bare_face": "each element's outermost atom lies at a depth of 0.0 Å for P and 1.0 Å for Tc", "hse06_gap_eV": 0.95, "r2scan_rvv10_gap_without_spin_orbit_coupling_eV": 0.52, "spin_orbit_coupling_included": true, "bare_ionisation_energy_eV": 5.55, "bare_electron_affinity_eV": 4.6}, "film": {"formula": "Lu2WO6", "space_group": "P2/c", "lattice_lengths_A": [7.454, 5.209, 11.105], "face": "(101)", "cells_in_the_ending": 1, "outer_planes_before_relaxing": "O, O₅ at 0.7 Å, LuW at 1.4 Å, Lu₃ at 1.7 Å (the cut goes through a plane of O₆, and leaves it partly filled, with O)", "on_the_relaxed_bare_face": "each element's outermost atom lies at a depth of 0.0 Å for O, 0.9 Å for W and 1.2 Å for Lu", "note": "The lattice lengths are the unstrained crystal's, and the bare levels the strained film's.", "hse06_gap_eV": 4.74, "r2scan_rvv10_gap_without_spin_orbit_coupling_eV": 3.73, "spin_orbit_coupling_included": true, "bare_ionisation_energy_eV": 8.76, "bare_electron_affinity_eV": 4.02}, "fit": "1 cell of Lu₂WO₆(101) on 5 of TcP₃(100), with [010] along [001], in 79.6 Å² and 246 atoms; the film is strained by +4.3% and −1.5% in the plane and −0.8% along its normal", "values": {"valence_offset_eV": -3.73, "conduction_offset_eV": 0.06, "work_of_separation_J_per_m2": 1.29, "shortest_distance_across_A": 1.64, "interface_dipole_eV": -0.53, "alignment": "between types I and II, as the two conduction edges are nearly level"}, "standard_errors": {}, "definitions": {"valence_offset_eV": "The film's valence edge less the substrate's.", "conduction_offset_eV": "The film's conduction edge less the substrate's.", "work_of_separation_J_per_m2": "The energy to part the interface into two relaxed slabs, with the film still strained.", "shortest_distance_across_A": "The shortest distance between an atom of the substrate and one of the film.", "interface_dipole_eV": "How far joining raises the film's levels against the substrate's, from where a common vacuum level puts them."}, "search": ["the learned potential PET-MAD, with D3's dispersion, relaxed 32 placings of 2 pairs of endings, and has a work of separation of 1.41 J/m² for this one", "TcP₃ ends, before relaxing and in one cell of its face, in P, Tc at 0.9 Å, P at 1.4 Å, P at 3.0 Å", "Lu₂WO₆ ends, before relaxing and in one cell of its face, in O, O₅ at 0.7 Å, LuW at 1.4 Å, Lu₃ at 1.7 Å (the cut goes through a plane of O₆, and leaves it partly filled, with O)"], "other_endings": ["in the same DFT with Lu₂WO₆ ending in O, O₅ at 0.6 Å, LuW at 1.3 Å, Lu₃ at 1.6 Å (the cut goes through a plane of O₆, and leaves it partly filled, with O), which ranks 0.11 J/m² behind: valence offset −3.61 eV, conduction offset +0.18 eV, dipole −0.45 eV and work of separation 1.11 J/m², with a bare ionisation energy of 8.72 eV for Lu₂WO₆ and O–P nearest across (its joined cell's furthest atom, of O, moved 0.92 Å; less sure, for a field in a slab and next to no gap in the joined cell)"], "bonding": "shortest distance across 1.64 Å (O–P, the film's atom first); contacts within 1.17 times their covalent radii and 0.7 Å of both atoms' shortest: O–P 2.5 per nm² at 1.64 Å, O–Tc 2.5 per nm² at 2.17–2.25 Å, W–P 1.3 per nm² at 2.54 Å, Lu–P 3.8 per nm² at 2.80–3.23 Å, Lu–Tc 2.5 per nm² at 3.31–3.84 Å", "structure": {"cell_A": [[0.0, 5.129, 0.0], [-15.528, 0.0, 0.0], [0.0, 0.0, 56.0]], "symbols": "P Tc P P P P Tc P P Tc P P P P Tc P P Tc P P P P Tc P P Tc P P P P Tc P P Tc P P P P Tc P P Tc P P P P Tc P P Tc P P P P Tc P P Tc P P P P Tc P P Tc P P P P Tc P P Tc P P P P Tc P P Tc P P P P Tc P P Tc P P P P Tc P P Tc P P P P Tc P P Tc P P P P Tc P P Tc P P P P Tc P O O O O O O W Lu Lu Lu Lu W O O O O O O O O O O O O W Lu Lu Lu Lu W O O O O O O O O O O O O W Lu Lu Lu Lu W O O O O O O O O O O O O W Lu Lu Lu Lu W O O O O O O O O O O O O W Lu Lu Lu Lu W O O O O O O O O O O O O W Lu Lu Lu Lu W O O O O O O O O O O O O W Lu Lu Lu Lu W O O O O O O", "substrate_atoms": 120, "positions_from_the_learned_potential_A": [[-10.11, 2.45, 7.34], [-11.66, 0.88, 8.24], [-10.1, 4.25, 8.56], [-11.65, 1.86, 10.23], [-10.1, 3.37, 10.6], [-11.65, 0.92, 12.23], [-10.09, 4.36, 12.72], [-11.65, 2.68, 13.58], [-10.09, 0.11, 14.91], [-11.65, 1.8, 15.78], [-10.09, 3.48, 16.27], [-11.65, 0.75, 17.89], [-10.09, 4.38, 18.28], [-11.65, 1.64, 19.9], [-10.09, 3.33, 20.39], [-11.65, 5.02, 21.26], [-10.09, 2.45, 22.59], [-11.65, 0.77, 23.45], [-10.09, 4.21, 23.92], [-11.64, 1.81, 25.45], [-10.06, 3.28, 25.89], [-11.58, 0.78, 27.3], [-10.05, 4.25, 27.93], [-11.54, 2.42, 28.67], [-7.0, 2.45, 7.34], [-8.55, 0.88, 8.24], [-7.0, 4.25, 8.56], [-8.54, 1.86, 10.23], [-6.99, 3.37, 10.6], [-8.54, 0.92, 12.23], [-6.99, 4.36, 12.72], [-8.54, 2.68, 13.58], [-6.99, 0.11, 14.91], [-8.54, 1.8, 15.78], [-6.99, 3.48, 16.27], [-8.54, 0.75, 17.89], [-6.99, 4.38, 18.28], [-8.54, 1.64, 19.9], [-6.99, 3.33, 20.39], [-8.54, 5.02, 21.26], [-6.99, 2.45, 22.59], [-8.54, 0.77, 23.45], [-6.98, 4.21, 23.95], [-8.52, 1.78, 25.54], [-6.98, 3.3, 25.98], [-8.52, 0.86, 27.52], [-6.98, 4.25, 28.01], [-8.53, 2.61, 28.85], [-3.89, 2.45, 7.34], [-5.44, 0.88, 8.24], [-3.89, 4.25, 8.56], [-5.44, 1.86, 10.23], [-3.88, 3.37, 10.6], [-5.43, 0.92, 12.23], [-3.88, 4.36, 12.72], [-5.43, 2.68, 13.58], [-3.88, 0.11, 14.91], [-5.43, 1.8, 15.78], [-3.88, 3.48, 16.27], [-5.43, 0.75, 17.89], [-3.88, 4.38, 18.28], [-5.43, 1.64, 19.9], [-3.88, 3.33, 20.39], [-5.43, 5.02, 21.26], [-3.88, 2.45, 22.59], [-5.43, 0.77, 23.45], [-3.88, 4.21, 23.94], [-5.43, 1.78, 25.57], [-3.88, 3.3, 25.96], [-5.41, 0.81, 27.55], [-3.89, 4.25, 27.98], [-5.42, 2.68, 28.71], [-0.79, 2.45, 7.34], [-2.34, 0.88, 8.24], [-0.79, 4.25, 8.56], [-2.33, 1.86, 10.23], [-0.78, 3.37, 10.6], [-2.33, 0.92, 12.23], [-0.78, 4.36, 12.72], [-2.33, 2.68, 13.58], [-0.78, 0.11, 14.91], [-2.33, 1.8, 15.78], [-0.78, 3.48, 16.27], [-2.33, 0.75, 17.89], [-0.78, 4.38, 18.28], [-2.33, 1.64, 19.9], [-0.78, 3.33, 20.39], [-2.33, 5.02, 21.26], [-0.78, 2.45, 22.59], [-2.33, 0.77, 23.45], [-0.77, 4.2, 23.95], [-2.35, 1.78, 25.57], [-0.79, 3.28, 25.99], [-2.42, 0.89, 27.6], [-1.02, 4.27, 27.99], [-2.34, 2.62, 28.94], [-13.21, 2.45, 7.34], [-14.76, 0.88, 8.24], [-13.21, 4.25, 8.56], [-14.75, 1.86, 10.23], [-13.2, 3.37, 10.6], [-14.75, 0.92, 12.23], [-13.2, 4.36, 12.72], [-14.75, 2.68, 13.58], [-13.2, 0.11, 14.91], [-14.75, 1.8, 15.78], [-13.2, 3.48, 16.27], [-14.75, 0.75, 17.89], [-13.2, 4.38, 18.28], [-14.75, 1.64, 19.9], [-13.2, 3.33, 20.39], [-14.75, 5.02, 21.26], [-13.2, 2.45, 22.59], [-14.75, 0.77, 23.45], [-13.21, 4.21, 23.96], [-14.75, 1.73, 25.64], [-13.19, 3.27, 25.99], [-14.77, 0.72, 27.64], [-12.94, 4.22, 28.05], [-14.79, 2.79, 28.67], [-6.59, 4.82, 48.66], [-1.63, 2.25, 48.38], [-5.17, 2.27, 48.6], [-11.7, 2.07, 48.2], [-3.92, 4.88, 48.36], [-9.63, 0.26, 48.26], [-5.33, 0.72, 47.81], [-13.03, 3.38, 47.06], [-7.98, 4.23, 47.17], [-0.65, 0.99, 47.22], [-3.25, 3.09, 47.44], [-10.58, 1.16, 47.09], [-6.74, 0.68, 46.43], [-11.81, 4.99, 46.48], [-4.15, 1.41, 46.34], [-1.69, 4.47, 46.36], [-9.43, 2.51, 46.48], [-14.68, 2.28, 46.4], [-12.01, 2.33, 45.64], [-1.49, 2.0, 45.51], [-9.37, 0.04, 45.66], [-6.8, 3.18, 45.54], [-14.7, 4.78, 45.85], [-4.36, 4.07, 45.48], [-0.47, 3.52, 45.11], [-7.9, 1.4, 44.78], [-3.11, 0.65, 44.64], [-10.71, 3.73, 44.62], [-13.58, 1.26, 44.56], [-5.57, 3.62, 44.21], [-1.6, 4.17, 43.85], [-6.64, 5.08, 43.72], [-14.73, 3.04, 43.85], [-12.12, 5.07, 43.63], [-4.37, 2.21, 43.57], [-9.6, 2.15, 43.54], [-6.83, 2.53, 43.05], [-12.07, 2.47, 42.99], [-4.32, 4.69, 42.94], [-1.65, 1.61, 42.89], [-9.76, 4.71, 42.85], [-14.78, 0.44, 42.8], [-10.87, 1.03, 42.4], [-2.88, 3.27, 42.1], [-13.44, 3.97, 41.94], [-5.68, 1.0, 41.95], [-8.5, 3.28, 41.79], [-0.48, 1.03, 41.56], [-12.12, 0.55, 41.14], [-1.56, 4.74, 41.06], [-9.7, 1.52, 41.03], [-7.09, 4.74, 40.96], [-14.83, 2.4, 40.93], [-4.51, 2.51, 40.84], [-1.78, 2.14, 40.4], [-6.99, 2.25, 40.31], [-14.73, 5.04, 40.29], [-12.12, 3.14, 40.21], [-4.73, 5.03, 40.18], [-9.71, 4.1, 40.11], [-5.82, 3.62, 39.68], [-13.32, 1.38, 39.45], [-8.39, 0.68, 39.3], [-0.61, 3.66, 39.29], [-3.42, 1.38, 39.14], [-10.95, 3.62, 38.84], [-7.05, 4.22, 38.45], [-12.06, 5.07, 38.39], [-4.65, 3.04, 38.35], [-1.98, 5.09, 38.3], [-9.75, 2.19, 38.25], [-14.99, 2.12, 38.19], [-12.22, 2.53, 37.72], [-1.93, 2.47, 37.66], [-9.71, 4.69, 37.61], [-7.04, 1.61, 37.56], [-15.15, 4.71, 37.52], [-4.64, 0.44, 37.47], [-0.73, 1.03, 37.07], [-8.27, 3.27, 36.77], [-3.3, 3.97, 36.61], [-11.07, 1.0, 36.62], [-13.89, 3.28, 36.46], [-5.87, 1.03, 36.23], [-1.98, 0.55, 35.81], [-6.95, 4.74, 35.74], [-15.09, 1.52, 35.7], [-12.47, 4.74, 35.63], [-4.68, 2.39, 35.55], [-9.93, 2.53, 35.55], [-7.17, 2.15, 35.03], [-12.39, 2.23, 34.95], [-4.58, 5.02, 34.92], [-2.05, 3.1, 34.72], [-10.09, 5.1, 34.91], [-15.14, 4.15, 34.66], [-11.18, 3.66, 34.45], [-3.2, 1.27, 34.01], [-13.74, 0.7, 33.95], [-5.97, 3.64, 33.97], [-8.85, 1.41, 33.85], [-0.81, 3.55, 33.43], [-12.36, 4.19, 33.14], [-2.05, 4.84, 32.66], [-9.9, 3.21, 33.19], [-7.39, 5.09, 32.94], [-15.29, 2.06, 32.98], [-4.83, 2.18, 32.76], [-2.1, 2.32, 32.24], [-7.42, 2.41, 32.18], [-15.08, 4.56, 32.13], [-12.75, 1.44, 32.06], [-4.97, 4.87, 32.07], [-10.03, 0.65, 32.14], [-6.32, 0.98, 31.69], [-13.32, 3.48, 31.32], [-8.99, 4.0, 31.3], [-0.73, 0.99, 31.24], [-3.69, 3.35, 31.29], [-11.31, 1.13, 30.84], [-7.12, 0.1, 30.34], [-12.64, 5.1, 30.04], [-5.35, 2.14, 30.27], [-10.98, 2.95, 31.05], [-14.84, 2.27, 30.21], [-10.07, 0.06, 29.81]], "relaxed_positions_A": [[-10.11, 2.45, 7.34], [-11.66, 0.88, 8.24], [-10.1, 4.25, 8.56], [-11.65, 1.86, 10.23], [-10.1, 3.37, 10.6], [-11.65, 0.92, 12.23], [-10.09, 4.36, 12.72], [-11.65, 2.68, 13.58], [-10.09, 0.11, 14.91], [-11.65, 1.8, 15.78], [-10.09, 3.48, 16.27], [-11.65, 0.75, 17.89], [-10.09, 4.38, 18.28], [-11.65, 1.64, 19.9], [-10.09, 3.33, 20.39], [-11.65, 5.02, 21.26], [-10.09, 2.45, 22.59], [-11.65, 0.77, 23.45], [-10.09, 4.21, 23.93], [-11.63, 1.81, 25.47], [-10.06, 3.3, 25.92], [-11.57, 0.81, 27.36], [-10.0, 4.29, 27.93], [-11.52, 2.49, 28.68], [-7.0, 2.45, 7.34], [-8.55, 0.88, 8.24], [-7.0, 4.25, 8.56], [-8.54, 1.86, 10.23], [-6.99, 3.37, 10.6], [-8.54, 0.92, 12.23], [-6.99, 4.36, 12.72], [-8.54, 2.68, 13.58], [-6.99, 0.11, 14.91], [-8.54, 1.8, 15.78], [-6.99, 3.48, 16.27], [-8.54, 0.75, 17.89], [-6.99, 4.38, 18.28], [-8.54, 1.64, 19.9], [-6.99, 3.33, 20.39], [-8.54, 5.02, 21.26], [-6.99, 2.45, 22.59], [-8.54, 0.77, 23.45], [-6.98, 4.22, 23.95], [-8.52, 1.8, 25.53], [-6.98, 3.32, 25.98], [-8.53, 0.9, 27.52], [-6.99, 4.3, 28.02], [-8.53, 2.65, 28.88], [-3.89, 2.45, 7.34], [-5.44, 0.88, 8.24], [-3.89, 4.25, 8.56], [-5.44, 1.86, 10.23], [-3.88, 3.37, 10.6], [-5.43, 0.92, 12.23], [-3.88, 4.36, 12.72], [-5.43, 2.68, 13.58], [-3.88, 0.11, 14.91], [-5.43, 1.8, 15.78], [-3.88, 3.48, 16.27], [-5.43, 0.75, 17.89], [-3.88, 4.38, 18.28], [-5.43, 1.64, 19.9], [-3.88, 3.33, 20.39], [-5.43, 5.02, 21.26], [-3.88, 2.45, 22.59], [-5.43, 0.77, 23.45], [-3.89, 4.22, 23.94], [-5.43, 1.8, 25.57], [-3.9, 3.32, 25.95], [-5.4, 0.85, 27.58], [-3.92, 4.26, 28.05], [-5.45, 2.69, 28.75], [-0.79, 2.45, 7.34], [-2.34, 0.88, 8.24], [-0.79, 4.25, 8.56], [-2.33, 1.86, 10.23], [-0.78, 3.37, 10.6], [-2.33, 0.92, 12.23], [-0.78, 4.36, 12.72], [-2.33, 2.68, 13.58], [-0.78, 0.11, 14.91], [-2.33, 1.8, 15.78], [-0.78, 3.48, 16.27], [-2.33, 0.75, 17.89], [-0.78, 4.38, 18.28], [-2.33, 1.64, 19.9], [-0.78, 3.33, 20.39], [-2.33, 5.02, 21.26], [-0.78, 2.45, 22.59], [-2.33, 0.77, 23.45], [-0.77, 4.21, 23.96], [-2.36, 1.82, 25.54], [-0.79, 3.3, 26.0], [-2.45, 0.93, 27.53], [-1.16, 4.29, 28.02], [-2.38, 2.57, 28.93], [-13.21, 2.45, 7.34], [-14.76, 0.88, 8.24], [-13.21, 4.25, 8.56], [-14.75, 1.86, 10.23], [-13.2, 3.37, 10.6], [-14.75, 0.92, 12.23], [-13.2, 4.36, 12.72], [-14.75, 2.68, 13.58], [-13.2, 0.11, 14.91], [-14.75, 1.8, 15.78], [-13.2, 3.48, 16.27], [-14.75, 0.75, 17.89], [-13.2, 4.38, 18.28], [-14.75, 1.64, 19.9], [-13.2, 3.33, 20.39], [-14.75, 5.02, 21.26], [-13.2, 2.45, 22.59], [-14.75, 0.77, 23.45], [-13.21, 4.21, 23.99], [-14.76, 1.74, 25.67], [-13.19, 3.27, 26.03], [-14.81, 0.77, 27.71], [-12.92, 4.25, 28.1], [-14.84, 2.9, 28.72], [-6.58, 4.9, 48.63], [-1.63, 2.33, 48.35], [-5.16, 2.35, 48.56], [-11.69, 2.15, 48.17], [-3.91, 4.96, 48.33], [-9.63, 0.34, 48.22], [-5.32, 0.8, 47.78], [-13.02, 3.46, 47.03], [-7.97, 4.31, 47.14], [-0.64, 1.07, 47.19], [-3.25, 3.17, 47.41], [-10.58, 1.24, 47.05], [-6.74, 0.76, 46.4], [-11.8, 5.07, 46.45], [-4.14, 1.49, 46.31], [-1.68, 4.55, 46.33], [-9.42, 2.59, 46.45], [-14.67, 2.36, 46.37], [-12.0, 2.41, 45.61], [-1.48, 2.08, 45.48], [-9.36, 0.12, 45.63], [-6.8, 3.26, 45.5], [-14.69, 4.86, 45.82], [-4.35, 4.15, 45.45], [-0.47, 3.6, 45.08], [-7.89, 1.48, 44.75], [-3.11, 0.73, 44.61], [-10.7, 3.81, 44.58], [-13.57, 1.34, 44.53], [-5.56, 3.7, 44.18], [-1.6, 4.25, 43.82], [-6.63, 5.16, 43.68], [-14.72, 3.12, 43.82], [-12.11, 5.15, 43.6], [-4.37, 2.29, 43.54], [-9.6, 2.23, 43.51], [-6.83, 2.61, 43.02], [-12.06, 2.55, 42.96], [-4.31, 4.77, 42.91], [-1.64, 1.69, 42.86], [-9.76, 4.79, 42.82], [-14.77, 0.52, 42.76], [-10.86, 1.11, 42.37], [-2.87, 3.35, 42.07], [-13.43, 4.05, 41.91], [-5.67, 1.08, 41.92], [-8.49, 3.36, 41.76], [-0.48, 1.11, 41.53], [-12.11, 0.63, 41.1], [-1.55, 4.82, 41.03], [-9.69, 1.6, 41.0], [-7.08, 4.82, 40.92], [-14.82, 2.48, 40.9], [-4.51, 2.59, 40.81], [-1.78, 2.22, 40.37], [-6.99, 2.33, 40.28], [-14.73, 5.12, 40.26], [-12.12, 3.22, 40.18], [-4.73, 5.11, 40.14], [-9.7, 4.18, 40.08], [-5.81, 3.7, 39.65], [-13.32, 1.46, 39.42], [-8.38, 0.76, 39.27], [-0.61, 3.74, 39.26], [-3.41, 1.46, 39.11], [-10.95, 3.7, 38.81], [-7.04, 4.3, 38.41], [-12.06, 5.15, 38.36], [-4.65, 3.12, 38.32], [-1.97, 5.17, 38.26], [-9.74, 2.27, 38.22], [-14.98, 2.2, 38.16], [-12.22, 2.61, 37.69], [-1.93, 2.55, 37.63], [-9.7, 4.77, 37.58], [-7.03, 1.69, 37.53], [-15.14, 4.79, 37.49], [-4.63, 0.52, 37.43], [-0.72, 1.11, 37.04], [-8.26, 3.35, 36.74], [-3.29, 4.05, 36.58], [-11.06, 1.08, 36.59], [-13.88, 3.36, 36.43], [-5.87, 1.11, 36.2], [-1.97, 0.63, 35.77], [-6.94, 4.82, 35.7], [-15.08, 1.6, 35.67], [-12.47, 4.82, 35.59], [-4.66, 2.48, 35.54], [-9.92, 2.6, 35.55], [-7.15, 2.25, 35.04], [-12.4, 2.31, 34.97], [-4.58, 5.11, 34.91], [-2.04, 3.2, 34.75], [-10.07, 5.17, 34.92], [-15.09, 4.22, 34.69], [-11.18, 3.74, 34.43], [-3.19, 1.39, 34.01], [-13.73, 0.79, 33.89], [-5.95, 3.72, 33.94], [-8.84, 1.49, 33.84], [-0.79, 3.66, 33.45], [-12.36, 4.27, 33.12], [-1.98, 5.03, 32.79], [-9.89, 3.28, 33.2], [-7.38, 5.16, 32.98], [-15.3, 2.16, 32.99], [-4.83, 2.22, 32.77], [-2.1, 2.51, 32.26], [-7.42, 2.48, 32.23], [-15.06, 4.68, 32.17], [-12.73, 1.58, 32.11], [-4.98, 4.89, 32.09], [-9.99, 0.72, 32.19], [-6.33, 1.02, 31.7], [-13.33, 3.55, 31.31], [-9.01, 4.08, 31.34], [-0.76, 1.11, 31.31], [-3.75, 3.38, 31.24], [-11.28, 1.2, 30.86], [-7.14, 0.16, 30.36], [-12.62, 5.18, 30.12], [-5.37, 2.15, 30.3], [-10.96, 3.03, 31.07], [-14.9, 2.39, 30.28], [-10.04, 0.14, 29.86]], "largest_force_eV_per_A": 0.058}, "notes_on_the_results": {"warnings": ["The slab of Lu₂WO₆ carries a field, by which its levels are put 0.12 eV lower at the interface than in its middle. The values are less sure for that.", "Lu₂WO₆'s bare levels, and so the dipole, are those of its partly filled plane, and may be far from a real surface's. So may the line-up, where the crystals hardly bond.", "The joined cell has rearranged, moving an atom of O in Lu₂WO₆ by 1.3 Å, and another search could end elsewhere.", "Alone, the slab of Lu₂WO₆ has rearranged, moving an atom of O by 1.6 Å. Its bare levels are that slab's, and the work is measured against it."]}, "run_times": ["structure search with the learned potential PET-MAD and D3 (246 atoms): 1,144 s on 16 vCPUs (AMD EPYC).", "r²SCAN+rVV10 potentials and edges of a bulk crystal in our DFT code (16 atoms): 4 s on 16 vCPUs (AMD EPYC).", "HSE06 band edges of a bulk crystal in our DFT code (16 atoms): 11 s on 16 vCPUs (AMD EPYC).", "r²SCAN+rVV10 potentials and edges of a bulk crystal in our DFT code (36 atoms): 31 s on 16 vCPUs (AMD EPYC).", "HSE06 band edges of a bulk crystal in our DFT code (36 atoms): 98 s on 60 vCPUs (AMD EPYC).", "r²SCAN+rVV10 relaxation of a slab in our DFT code, 6 runs (126 to 246 atoms): 697 to 18,820 s each on 16 vCPUs (Intel Xeon).", "r²SCAN+rVV10 single point of a slab in our DFT code, 4 runs (126 to 246 atoms): 313 to 6,465 s each on 16 vCPUs (Intel Xeon).", "r²SCAN+rVV10 relaxation of a slab in our DFT code (120 atoms): 648 s on 16 vCPUs (Intel Xeon).", "r²SCAN+rVV10 single point of a slab in our DFT code (120 atoms): 79 s on 16 vCPUs (Intel Xeon)."]}